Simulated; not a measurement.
{"formula": "HfNi2Sn2", "space_group": "P4/nmm", "property": "plasma frequency and Fermi velocity", "method": {"name": "r²SCAN", "program": "The DFT code and BoltzTraP2 26.3.1", "known_error": "In our tests on 28 metals, its plasma frequencies missed the measured ones by 13% in the median and were mostly too high, most of all in the magnets Fe and FeSn, at 1.7 and 2.6 times the measured."}, "notes": ["BoltzTraP2 interpolated the bands from 276 irreducible k-points. The sums over the Fermi surface are at 300 K, without spin–orbit coupling. The plasma frequency is Drude's, unscreened. All electrons are taken to have one mean free path λ, which isn't calculated. Correlations that make electrons heavier are left out."], "structure": {"origin_choice": 2, "cell": {"a": 4.135, "c": 10.532}, "sites": [["Hf", "2c", 0.25, 0.25, 0.2018], ["Ni", "2a", 0.75, 0.25, 0], ["Ni", "2c", 0.25, 0.25, 0.6393], ["Sn", "2b", 0.75, 0.25, 0.5], ["Sn", "2c", 0.25, 0.25, 0.8664]], "relaxed_in": "r²SCAN", "starting_structure": "a guess, made by putting other elements into a known structure and scaling its cell"}, "values": {"plasma_frequency_eV": 3.65, "rms_fermi_velocity_1e5_m_per_s": 5.1, "resistivity_times_mean_free_path_1e-16_ohm_m2": 19.5, "lowest_plasma_frequency_eV": 3.33, "highest_plasma_frequency_eV": 3.8, "resistivity_times_mean_free_path_along_best_axis_1e-16_ohm_m2": 17.0, "resistivity_times_mean_free_path_along_worst_axis_1e-16_ohm_m2": 27.5}, "ground_state": {"method": "r²SCAN", "program": "dft", "energy_above_hull_meV_per_atom": 355, "magnetic_order": "none"}, "notes_on_the_results": {"notes": ["The plasma frequency is 3.80 eV in the ab plane and 3.33 along c, with a root mean square of 3.65. On their own k-mesh, these sums have 0.35 states per eV and atom at the Fermi level.", "The resistivity times λ is 17.0 × 10⁻¹⁶ Ω m² in the ab plane and 27.5 along c, with a harmonic mean of 19.5."]}, "run_times": {"this_property": ["r²SCAN single point with band energies (10 atoms, 256 k-points, bands at 50 k-points): 20 s on 4 vCPUs (AMD EPYC).", "r²SCAN single point with band energies, 4 runs (10 atoms, 256 k-points): from 10 s (bands at 126 k-points) to 17 s (bands at 320 k-points) on 16 vCPUs (AMD EPYC), summing to 56 s.", "BoltzTraP2, band interpolation and Boltzmann transport, 3 runs (10 atoms, 5 bands): from 3 s (276 irreducible k-points) to 5 s (50 irreducible k-points) on 4 vCPUs (AMD EPYC), summing to 12 s.", "Together these used 17 vCPU-minutes."]}}